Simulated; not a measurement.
{"material": "amorphous Si₈₃Al₁₂Ti₅ oxide", "family": "silicate, aluminate and oxynitride glasses", "design": {"Al": 12, "Mg": 0, "Sr": 0, "La": 0, "Y": 0, "Sc": 0, "Ta": 0, "Ti": 5, "nitrogen": 0}, "nominal_atomic_percent": {"Si": 28.23, "Al": 4.08, "Ti": 1.7, "O": 65.99}, "method": "One small cell of this glass, which a learned potential quenched from the melt. r²SCAN in the DFT code relaxed the atoms without spin, in a cell whose volume the potential had set, and HSE06 was run on the result. A gap lies between a cell's highest filled and lowest empty levels at Γ, so tail and defect states count. The formation energy is from the elements' crystals and O₂ and N₂ molecules, with no correction. The quench is many orders of magnitude faster than any real melt's, and the glass has no hydrogen or pores, so a deposited film may be denser or lighter. This composition may crystallise or unmix when it is really melted.", "check_against_measurements": "None of these values has been checked against measurements.", "atoms_in_the_cell": {"Al": 4, "O": 54, "Si": 23, "Ti": 1}, "shows_crystalline_order": false, "formation_energy_ev_per_atom": -2.918, "r2scan_gap_ev": 4.9, "hse06_gap_ev": 6.025, "relaxation": {"converged": true, "steps": 5, "energy_change_ev": -0.102, "largest_force_left_ev_per_angstrom": 0.063}, "structure_from_the_learned_potential": {"cubic_cell_side_angstrom": 10.736, "positions_angstrom": {"Al": [[6.235, 3.245, 2.997], [3.568, 2.425, 2.692], [1.774, 8.737, 5.45], [6.238, 3.982, 7.803]], "O": [[2.802, 4.98, 5.449], [8.957, 2.664, 9.377], [1.301, 10.189, 4.679], [1.93, 0.429, 0.037], [6.999, 1.47, 0.13], [6.162, 1.411, 5.646], [4.72, 6.897, 5.051], [5.987, 9.009, 5.743], [4.452, 0.861, 10.283], [4.703, 2.96, 4.077], [9.428, 4.254, 0.636], [10.146, 10.297, 10.642], [3.481, 1.288, 5.863], [0.425, 0.162, 2.243], [7.604, 4.526, 6.825], [1.998, 7.544, 4.192], [3.319, 8.763, 6.309], [2.856, 2.815, 9.795], [7.429, 2.131, 3.543], [8.563, 8.339, 6.034], [5.605, 5.206, 8.863], [10.071, 3.528, 6.286], [7.548, 6.775, 9.062], [2.489, 3.585, 2.049], [8.808, 6.323, 2.123], [0.348, 1.885, 4.291], [9.892, 6.575, 10.414], [8.168, 0.206, 8.941], [0.643, 5.628, 1.749], [5.712, 10.04, 1.138], [10.726, 2.053, 0.474], [7.626, 10.234, 4.307], [0.452, 7.999, 6.328], [9.429, 8.581, 8.81], [6.563, 2.415, 8.434], [2.491, 5.247, 10.722], [2.669, 1.083, 3.155], [2.819, 5.003, 8.214], [9.506, 5.929, 5.339], [3.273, 5.954, 2.414], [7.345, 7.471, 3.975], [2.129, 3.016, 7.006], [5.257, 7.428, 7.607], [4.708, 3.533, 6.679], [7.826, 9.058, 0.073], [0.606, 1.143, 6.719], [6.444, 7.421, 1.647], [9.632, 6.227, 7.664], [6.628, 4.959, 2.857], [5.495, 7.878, 10.099], [8.846, 1.334, 5.674], [0.534, 3.979, 9.439], [5.161, 2.064, 1.826], [2.693, 0.699, 8.279]], "Si": [[9.788, 7.312, 6.212], [2.193, 5.089, 1.574], [3.115, 4.253, 6.822], [7.376, 8.749, 4.964], [8.883, 9.765, 9.8], [10.111, 3.233, 10.328], [2.962, 1.2, 9.795], [2.153, 4.249, 9.516], [7.533, 1.073, 4.756], [9.117, 7.022, 9.086], [4.777, 2.205, 5.563], [7.272, 6.47, 2.684], [1.207, 0.622, 3.611], [0.438, 0.526, 0.686], [9.89, 5.732, 1.1], [5.915, 6.792, 8.925], [2.204, 1.413, 6.921], [6.337, 8.611, 0.566], [9.127, 4.816, 6.481], [10.326, 1.978, 5.734], [7.639, 1.701, 9.365], [5.591, 0.889, 0.686], [4.753, 8.064, 6.21]], "Ti": [[3.219, 6.32, 4.207]]}}, "structure_relaxed_by_dft": {"cubic_cell_side_angstrom": 10.736, "positions_angstrom": {"Al": [[6.244, 3.249, 2.986], [3.553, 2.407, 2.675], [1.793, 8.733, 5.468], [6.251, 3.977, 7.811]], "O": [[2.792, 5.005, 5.489], [8.964, 2.655, 9.374], [1.291, 10.19, 4.704], [1.931, 0.433, 0.058], [6.998, 1.457, 0.098], [6.159, 1.426, 5.66], [4.695, 6.954, 5.013], [5.995, 9.022, 5.752], [4.445, 0.868, 10.272], [4.704, 2.954, 4.065], [9.391, 4.229, 0.649], [10.148, 10.302, 10.637], [3.46, 1.315, 5.87], [0.417, 0.137, 2.258], [7.629, 4.521, 6.843], [2.018, 7.526, 4.223], [3.326, 8.804, 6.333], [2.837, 2.813, 9.802], [7.429, 2.132, 3.541], [8.576, 8.353, 6.018], [5.612, 5.191, 8.876], [10.088, 3.552, 6.277], [7.547, 6.76, 9.035], [2.473, 3.555, 2.019], [8.8, 6.311, 2.118], [0.347, 1.882, 4.28], [9.874, 6.544, 10.412], [8.189, 0.196, 8.918], [0.633, 5.592, 1.746], [5.719, 10.036, 1.105], [10.733, 2.05, 0.504], [7.638, 10.25, 4.325], [0.456, 7.989, 6.329], [9.441, 8.57, 8.807], [6.582, 2.395, 8.411], [2.501, 5.255, 10.734], [2.684, 1.055, 3.159], [2.828, 5.031, 8.247], [9.504, 5.942, 5.33], [3.268, 5.934, 2.422], [7.346, 7.477, 3.971], [2.116, 3.04, 7.056], [5.262, 7.383, 7.572], [4.707, 3.538, 6.688], [7.828, 9.045, 0.041], [0.601, 1.155, 6.719], [6.444, 7.422, 1.634], [9.621, 6.238, 7.639], [6.619, 4.969, 2.857], [5.498, 7.868, 10.078], [8.842, 1.372, 5.683], [0.531, 3.986, 9.476], [5.169, 2.061, 1.81], [2.672, 0.698, 8.282]], "Si": [[9.794, 7.316, 6.203], [2.195, 5.082, 1.578], [3.103, 4.278, 6.85], [7.378, 8.758, 4.97], [8.897, 9.757, 9.788], [10.113, 3.22, 10.352], [2.944, 1.199, 9.799], [2.154, 4.256, 9.534], [7.532, 1.086, 4.766], [9.109, 7.013, 9.083], [4.767, 2.217, 5.566], [7.27, 6.481, 2.675], [1.207, 0.606, 3.615], [0.441, 0.517, 0.7], [9.884, 5.704, 1.097], [5.913, 6.783, 8.912], [2.191, 1.441, 6.94], [6.342, 8.602, 0.539], [9.14, 4.844, 6.483], [10.335, 2.001, 5.721], [7.657, 1.682, 9.343], [5.594, 0.879, 0.662], [4.748, 8.08, 6.203]], "Ti": [[3.218, 6.309, 4.207]]}}, "run_times": ["a learned potential's quench at 7 K/ps in LAMMPS, 4 melts to a run, 4 runs (400 atoms): 3,993 to 4,587 s each on 4 vCPUs (AMD EPYC).", "a learned potential's quench of 6 small cells in LAMMPS (82 atoms): 355 s on 4 vCPUs (AMD EPYC).", "r²SCAN relaxation, 6 runs (79 to 82 atoms): 27 to 50 s each on 16 vCPUs (AMD EPYC, Intel Xeon).", "r²SCAN single point, 6 runs (79 to 82 atoms): 6 to 11 s each on 16 vCPUs (AMD EPYC, Intel Xeon).", "HSE06 single point, 6 runs (79 to 82 atoms): 14 to 24 s each on 16 vCPUs (AMD EPYC, Intel Xeon)."]}